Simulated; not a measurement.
{"reaction": "HfCl4 + Si(OH)(OSiH3)3 → Hf(OSi(OSiH3)3)Cl3 + HCl", "site": "Si(OH)(OSiH3)3 stands for a lone silanol. The surface is silica.", "what": "Exchange. It breaks Hf–Cl and H–O, and makes Hf–O and H–Cl.", "about": "In area-selective deposition, unwanted growth often starts at a few sites or flaws of the surface that should stay bare. This is one first reaction at such a site, of a precursor, a fragment of one, an inhibitor, a co-reactant or a by-product. The second reactant is a small molecule that stands for one site of a surface, and its other groups only cap the bonds that would go on into the solid. It's free in the gas, so it lacks the solid's stiffness, crowding and neighbouring sites, and a cap that bends round and binds can set a value or a trend. Each molecule is taken as a monomer, though some dimerise, as many of Al's do. The entropies and rates are those of two free molecules, so they don't give a chance of sticking to a surface. The reaction was listed by rule, so the same pair may react faster in another way, and its molecules may never have been made. A complex may be held by a cap, and needn't be the lowest. Formulas show which atoms were joined at the start, and no multiple bonds.", "method": {"program": "PySCF 2.15.1, in Gaussian basis sets with density fitting. Elements beyond Kr have scalar-relativistic core potentials, and lighter ones no relativity.", "search": "The learned potential OrbMol-v2 searched each molecule's shapes, conformers and spins. It sought the path from random guesses with the bonds half made, and by drawing the free molecules together, and followed each saddle down on both sides. Isomers of one complex are taken to interconvert freely.", "structures": "The lowest few forms of each molecule and the lowest path's saddles were relaxed in ωB97X-D3(BJ), in def2-TZVP with def2-SVP on C and H. So were that path's intermediates, and the reactants' complex and the deepest one where the potential binds them by over 34 kJ/mol, in one whole spin. That functional also gave the harmonic vibrations (by finite differences), the dipoles, the Mayer bond orders and the Hirshfeld charges, whose free atoms are spherical, spin-restricted Hartree–Fock ones.", "energies": "Single points on those structures in def2-TZVPD, with no counterpoise correction. ωB97M-V is the main method, and each molecule has the spin that is lowest in it. Open shells are unrestricted, and so is a singlet saddle, pair's complex or molecule with a partly filled d shell, where ωB97X-D3(BJ) finds that lower. Those states were tested for stability only in that functional, from which the others start. The d⁰ molecules of Cr, Ru and Os were tested too, unless a doubt says otherwise, but are taken as open shells only where all four functionals prefer that by 8 kJ/mol or more, since exact exchange favours it. Other singlet molecules are restricted and untested. r²SCAN has no exact exchange, and usually puts barriers too low. Spin–orbit coupling is left out, but for the levels of free O, OH and halogen atoms, which are from separate first-order PBE0 runs in our DFT code.", "thermal_terms": "Ideal gases at 1 bar, of rigid rotors with unscaled harmonic vibrations, each in one conformer. The entropy of modes under about 100 cm⁻¹ is damped by Grimme's formula. All the methods share these terms.", "rates": "Transition-state theory from the free reactants over each saddle, with Eckart's tunnelling. That is in series with their meeting, as hard spheres 5 Å across, and with the products' parting, by detailed balance with such a meeting (or for a single product, with its falling apart at kT/h). They're forward rates, in the limit of high pressure, with any complex in a steady state. An error of 10 kJ/mol changes one eightfold at 300 °C. The shared entropies' error can be tenfold too, and isn't in the spread."}, "known_errors": ["Against measurements on small molecules, ωB97M-V missed three of our five marks. Its reaction enthalpies are off by 7 kJ/mol on average (8%) in 27 cases with no transition metal, which passed, and by 20 (24%) in 14 with one, which missed. Its 16 rates of abstraction are off threefold on average, which passed. Its 12 other rates are off twentyfold, and their changes between like cases by 106%, which missed. The worst are its only two of transition metals: Ti(NMe2)4 with NH3 is ten million times too slow, for no known reason, and Fe(CO)4 with H2, which changes spin, 20,000 times too fast. Its 20 activation energies are off by 7 kJ/mol (42%), which missed. In that order CCSD(T), which lacks that Ti case, is off by 6%, 16%, elevenfold, eightfold and 21%. Four more cases have no calculated rate. Nearly all the rates are of silanes and germanes, and none is of Mo, W, Ru, Rh or Ir, nor of an exchange between centres, a silylation, an addition to an oxo or a transfer of O.", "In 47 random cases with a rate, most of them small, a separate search from other random starts gave one over ten times higher in 1 (2%), by 300,000 times, and over ten times lower in 2.", "DFT refines only the potential's lowest saddle for a stage, unless that fails. ", "No site's model was checked against a measurement on a surface. So a small difference between two sites may be chance."], "molecules": {"HfCl4": {"spin": "singlet", "reacting_bonds": ["Hf–Cl 2.31 Å, order 1.17"], "charges_e": ["Hf +0.66"], "dipole_D": 0.0, "symmetry_number": 12}, "Si(OH)(OSiH3)3": {"spin": "singlet", "reacting_bonds": ["H–O 0.96 Å, order 0.93"], "dipole_D": 0.85, "symmetry_number": 1}, "Hf(OSi(OSiH3)3)Cl3": {"spin": "singlet", "reacting_bonds": ["Hf–O 1.91 Å, order 1.09"], "charges_e": ["Hf +0.70"], "dipole_D": 1.79, "symmetry_number": 1}, "HCl": {"spin": "singlet", "reacting_bonds": ["H–Cl 1.28 Å, order 0.99"], "dipole_D": 1.26, "symmetry_number": 1}}, "reaction_enthalpy_at_298_K_kJ_mol": {"ωB97M-V": -15.8, "PW6B95-D3(BJ)": -19.2, "PBE0-D3(BJ)": -10.7, "r²SCAN-D4": -8.9, "range": "10.3 kJ/mol, 75% of their mean size", "signs": "agree"}, "of_which_zero_point_kJ_mol": -7.6, "reaction_entropy_at_298_K_J_mol_K": -48.4, "ωB97M-V_reaction_free_energy_at_1_bar_kJ_mol": {"100 °C": 2.7, "200 °C": 7.9, "300 °C": 13.2, "400 °C": 18.4}, "paths": [{"whole_spin": "singlet", "tries": 224, "path": "The lowest found. A lower one may exist.", "stages": [{"saddle_between": "the reactants' complex and the products' complex, by descents on the potential, whose saddle is like this one", "imaginary_mode_cm-1": "475i", "enthalpy_over_the_free_reactants_at_298_K_kJ_mol": {"ωB97M-V": -29.1, "PW6B95-D3(BJ)": -30.8, "PBE0-D3(BJ)": -26.2, "r²SCAN-D4": -26.0, "range": "4.8 kJ/mol, 17% of their mean size", "signs": "agree"}, "of_which_zero_point_kJ_mol": -4.7, "entropy_at_298_K_J_mol_K": -222.5, "parting": ["Hf–Cl 2.75 Å, order 0.41", "H–O 1.44 Å, order 0.20"], "forming": ["Hf–O 2.11 Å, order 0.66", "H–Cl 1.41 Å, order 0.69"], "other_bonds_between_the_two": ["Hf–O 2.32 Å, order 0.30"], "charge_on_the_first_reactants_atoms_e": 0.0, "structure_Å": "Hf 0.00 0.00 0.00; Cl -1.79 0.71 1.32; Cl -0.13 1.54 -1.76; Cl 0.04 -2.34 1.46; Cl 1.94 0.70 1.16; O -0.85 -1.64 -1.02; H -0.64 -2.33 0.22; Si 0.34 -2.08 -2.04; O 0.10 -1.68 -3.57; Si -0.80 -0.68 -4.54; H 0.02 0.48 -4.92; H -1.15 -1.47 -5.75; H -2.03 -0.26 -3.83; O 1.52 -1.13 -1.33; Si 3.14 -0.79 -1.66; H 3.48 -1.62 -2.84; H 3.95 -1.19 -0.50; H 3.25 0.65 -1.96; O 0.75 -3.63 -1.93; Si 1.74 -4.64 -1.07; H 2.83 -3.84 -0.46; H 2.30 -5.63 -2.01; H 0.94 -5.31 -0.02"}], "lowest_complexes_found": [{"what": "the reactants' complex", "enthalpy_over_the_free_reactants_at_298_K_kJ_mol": {"ωB97M-V": -91.6, "PW6B95-D3(BJ)": -93.1, "PBE0-D3(BJ)": -79.3, "r²SCAN-D4": -73.8, "range": "19.3 kJ/mol, 23% of their mean size", "signs": "agree"}, "entropy_at_298_K_J_mol_K": -220.4, "parting": ["Hf–Cl 2.43 Å, order 0.94", "H–O 0.97 Å, order 0.89"], "forming": ["Hf–O 2.35 Å, order 0.33", "H–Cl 2.66 Å, order 0.00"], "other_bonds_between_the_two": ["Hf–O 2.33 Å, order 0.27"], "charge_on_the_first_reactants_atoms_e": -0.25}]}], "rates": {"°C": [100, 200, 300, 400], "log10_rate_constant_cm3_per_molecule_and_s": {"ωB97M-V": [-13.9, -14.6, -14.9, -15.1], "PW6B95-D3(BJ)": [-13.7, -14.4, -14.8, -15.0], "PBE0-D3(BJ)": [-14.3, -14.9, -15.2, -15.4], "r²SCAN-D4": [-14.4, -14.9, -15.2, -15.4], "range": [0.7, 0.5, 0.4, 0.4]}, "ωB97M-V_log10_chance_per_collision": [-4.2, -4.9, -5.3, -5.6], "ωB97M-V_limited_at_300_°C_by": "a saddle", "ωB97M-V_tunnelling_factor_at_the_highest_saddle": [1.0, 1.0, 1.0, 1.0]}, "doubts": ["Some of these results are doubtful; see the notes after them."], "notes_on_the_results": {"doubts": ["The highest saddle is also held by another of the model's groups (Hf–O 2.32 Å, order 0.30). Unless that is a neighbouring group of the site itself, a surface may not offer it, so the saddle may lie too low.", "Its highest saddle lies below the free reactants in electronic energy, where transition-state theory overstates the rate. No barrier was sought on the way into the complex before it."]}, "run_times": ["search over shapes, conformers and spins, with the learned potential OrbMol-v2, 4 runs (2 to 21 atoms): 10 to 93 s each on 4 vCPUs (AMD EPYC).", "ωB97X-D3(BJ) relaxations and vibrations, and single points in four functionals, in PySCF (5 atoms): 181 s on 8 vCPUs (AMD EPYC).", "ωB97X-D3(BJ) relaxations and vibrations, and single points in four functionals, in PySCF (18 atoms): 841 s on 16 vCPUs (AMD EPYC).", "ωB97X-D3(BJ) relaxations and vibrations, and single points in four functionals, in PySCF (21 atoms): 3,838 s on 32 vCPUs (AMD EPYC).", "ωB97X-D3(BJ) relaxations and vibrations, and single points in four functionals, in PySCF (2 atoms): 8 s on 4 vCPUs (AMD EPYC).", "search for a reaction's path, with the learned potential OrbMol-v2, 2 runs (23 atoms): 606 to 999 s each on 16 vCPUs (AMD EPYC, Intel Xeon).", "ωB97X-D3(BJ) saddle search and vibrations, and single points in four functionals, in PySCF (23 atoms): 3,710 s on 32 vCPUs (Intel Xeon).", "ωB97X-D3(BJ) relaxation of a complex, its vibrations, and single points in four functionals, in PySCF (23 atoms): 5,722 s on 32 vCPUs (AMD EPYC)."]}